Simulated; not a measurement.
{"material": "amorphous As₄₈Ge₉Se₄₃", "family": "chalcogenide glasses", "design": {"Ge": 9, "As": 48, "Sb": 0, "Si": 0, "Ga": 0, "chalcogens": {"Se": 100}}, "nominal_atomic_percent": {"As": 48, "Ge": 9, "Se": 43.0}, "method": "One small cell of this glass, which a learned potential quenched from the melt. r²SCAN-D3 in the DFT code relaxed the atoms without spin, in a cell whose volume the potential had set, and HSE06 was run on the result. A gap lies between a cell's highest filled and lowest empty levels at Γ. The gap without tail states leaves about four orbitals per hundred atoms out of each band. The formation energy is from the elements' crystals, with no correction. The quench is many orders of magnitude faster than any real melt's, and the glass has no hydrogen or pores, so a deposited film may be denser or lighter. This composition may crystallise or unmix when it is really melted. In tests r²SCAN-D3 lowered the potential's resting cells by 20 to 75 meV/atom, so the potential's structures are approximate.", "check_against_measurements": "None of these values has been checked against measurements.", "atoms_in_the_cell": {"As": 38, "Ge": 7, "Se": 34}, "shows_crystalline_order": false, "formation_energy_ev_per_atom": -0.022, "r2scan_gap_ev": 1.068, "r2scan_gap_without_tail_states_ev": 1.677, "hse06_gap_ev": 1.437, "hse06_gap_without_tail_states_ev": 2.121, "relaxation": {"converged": true, "steps": 19, "energy_change_ev": -2.605, "largest_force_left_ev_per_angstrom": 0.059}, "structure_from_the_learned_potential": {"cubic_cell_side_angstrom": 13.286, "positions_angstrom": {"As": [[12.656, 6.337, 11.283], [10.762, 10.356, 1.022], [8.696, 11.826, 8.962], [9.087, 0.972, 9.342], [12.528, 8.245, 7.876], [6.807, 1.864, 9.023], [2.705, 0.546, 12.763], [6.428, 1.467, 6.602], [6.28, 11.419, 8.442], [0.913, 2.893, 10.745], [5.699, 11.247, 1.781], [8.516, 9.387, 3.868], [5.048, 7.464, 3.101], [3.386, 0.552, 9.058], [12.729, 9.726, 5.847], [0.438, 5.266, 8.104], [12.301, 8.777, 11.594], [7.204, 4.085, 2.443], [0.772, 0.432, 11.193], [10.84, 6.692, 4.614], [3.34, 2.376, 10.75], [5.319, 2.728, 1.419], [3.968, 1.773, 6.919], [10.605, 6.85, 12.526], [3.442, 12.108, 2.406], [8.05, 0.573, 0.884], [5.586, 13.228, 9.972], [8.299, 9.139, 11.396], [12.929, 12.713, 2.675], [5.96, 8.74, 10.599], [9.033, 3.547, 5.506], [11.38, 9.667, 9.486], [12.559, 1.444, 1.219], [3.102, 10.152, 3.908], [13.193, 0.779, 4.775], [6.479, 6.64, 9.229], [9.158, 2.667, 1.77], [9.102, 8.724, 9.097]], "Ge": [[1.059, 3.261, 3.737], [0.993, 11.292, 6.952], [11.594, 13.08, 6.523], [3.388, 4.965, 5.696], [1.438, 8.567, 8.963], [12.05, 6.851, 1.189], [5.712, 5.765, 12.807]], "Se": [[4.705, 6.938, 5.424], [6.759, 13.148, 2.808], [8.613, 9.309, 1.49], [1.048, 5.506, 5.745], [10.652, 10.924, 6.081], [1.291, 9.609, 11.091], [0.613, 2.856, 8.35], [2.373, 6.378, 9.123], [12.087, 0.182, 12.499], [6.54, 1.906, 12.791], [6.301, 12.382, 6.247], [3.505, 3.238, 4.079], [2.293, 11.483, 0.426], [8.385, 11.54, 11.333], [7.776, 5.601, 0.666], [8.435, 7.04, 4.395], [10.911, 4.849, 6.183], [8.887, 6.372, 9.481], [2.845, 10.061, 7.767], [12.322, 8.97, 2.262], [5.811, 4.839, 10.643], [5.776, 9.781, 3.854], [1.923, 12.917, 5.453], [4.25, 4.004, 7.726], [3.976, 4.563, 0.58], [9.842, 1.904, 3.94], [1.59, 2.071, 1.123], [2.901, 8.318, 2.408], [11.385, 5.217, 2.76], [10.595, 12.181, 2.619], [12.974, 12.628, 8.421], [4.99, 8.034, 12.674], [9.888, 1.46, 7.109], [0.718, 6.111, 0.001]]}}, "structure_relaxed_by_dft": {"cubic_cell_side_angstrom": 13.286, "positions_angstrom": {"As": [[11.949, 6.23, 11.313], [10.971, 10.406, 0.936], [8.667, 11.742, 8.748], [9.242, 0.837, 9.109], [12.533, 8.176, 7.679], [7.076, 1.944, 8.612], [2.407, 0.782, 12.984], [6.048, 1.323, 6.471], [6.226, 11.605, 8.736], [1.128, 3.11, 10.912], [5.671, 11.171, 1.828], [8.351, 9.599, 3.568], [5.163, 7.394, 2.842], [3.62, 0.667, 9.42], [12.931, 9.64, 5.713], [0.413, 5.319, 8.204], [11.995, 8.74, 11.3], [7.671, 3.97, 2.874], [0.512, 0.775, 11.414], [10.523, 6.635, 4.657], [3.468, 2.308, 11.236], [5.548, 2.888, 2.061], [3.747, 1.876, 7.231], [10.021, 7.107, 12.741], [3.329, 11.929, 1.998], [7.914, 0.406, 0.965], [5.944, 0.328, 10.074], [8.277, 9.055, 10.942], [13.1, 12.752, 2.531], [5.91, 8.605, 10.368], [8.306, 3.153, 5.177], [11.261, 9.651, 9.142], [12.343, 1.682, 1.678], [2.692, 9.93, 3.382], [0.263, 0.545, 4.752], [6.584, 6.437, 9.201], [9.233, 2.312, 1.912], [9.08, 8.618, 8.656]], "Ge": [[0.656, 3.368, 4.056], [1.305, 11.098, 6.825], [12.033, 12.994, 6.629], [3.392, 5.003, 5.74], [1.329, 8.489, 8.983], [11.713, 6.845, 1.238], [6.314, 5.859, 12.82]], "Se": [[5.195, 6.436, 5.117], [6.809, 12.97, 2.966], [8.67, 9.729, 1.152], [1.183, 5.934, 5.961], [10.951, 10.975, 6.003], [0.945, 9.532, 11.068], [0.851, 2.95, 8.519], [2.174, 6.323, 9.517], [11.816, 0.998, 12.734], [6.348, 1.963, 13.276], [5.885, 12.222, 6.459], [3.11, 3.264, 4.206], [3.046, 11.727, 12.895], [8.649, 11.431, 11.136], [8.532, 5.46, 0.37], [8.287, 7.276, 3.997], [9.79, 4.853, 6.077], [9.021, 6.33, 9.463], [2.977, 9.736, 7.767], [12.121, 8.847, 2.449], [5.913, 4.789, 10.739], [5.418, 9.764, 3.813], [2.308, 12.677, 5.33], [4.37, 4.146, 7.737], [4.672, 4.912, 1.04], [9.72, 1.501, 4.13], [1.066, 2.933, 1.654], [2.895, 7.848, 2.196], [11.331, 5.186, 2.898], [10.767, 12.161, 2.57], [0.209, 12.49, 8.416], [5.304, 7.991, 12.594], [10.521, 1.463, 7.136], [0.209, 6.1, 13.148]]}}, "run_times": ["a learned potential's quench at 0.5 K/ps in LAMMPS, 4 melts to a run, 4 runs (400 atoms): 7,047 to 7,108 s each on 4 vCPUs (AMD EPYC).", "a learned potential's quench of 6 small cells in LAMMPS (79 atoms): 321 s on 4 vCPUs (AMD EPYC).", "r²SCAN-D3 relaxation, 6 runs (79 atoms): 188 to 416 s each on 16 vCPUs (AMD EPYC, Intel Xeon).", "r²SCAN-D3 single point, 6 runs (79 atoms): 10 to 18 s each on 16 vCPUs (AMD EPYC, Intel Xeon).", "HSE06 single point, 6 runs (79 atoms): 25 to 93 s each on 16 vCPUs (AMD EPYC)."]}